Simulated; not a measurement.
{"formula": "Sr6RhRu2O12", "space_group": "C2/m", "property": "altermagnetism and spin splitting", "method": {"name": "r²SCAN", "program": "dft", "known_error": "Its classing of a given order agreed with a second analysis for all 137 antiferromagnets in our tests, so it is as sure as the calculated order and structure."}, "notes": ["These values belong to the calculated collinear order, which may well not be the real one, and another order would have others.", "In the calculated order, spins are opposed in half of the Ru–Ru pairs at 3.88 Å and in all at 5.50 Å. The real crystal's pattern can be another.", "The remaining notes are on the crystal's structure and ground state.", "Without a U, r²SCAN can turn an insulating oxide or halide with moments into a metal.", "r²SCAN can give a metal moments that are too large, or that the real one lacks, and can choose the wrong order."], "caution": "The crystal's structure or ground state is in some doubt; see the notes after the results.", "values": {"is_altermagnet": false, "largest_spin_moment_within_a_sphere_μB": 1.16}, "structure": {"cell": {"a": 16.519, "b": 5.503, "c": 6.906, "beta": 113.48}, "sites": [["Sr", "4i", 0.1151, 0, 0.7073], ["Sr", "4i", 0.2125, 0, 0.2932], ["Sr", "4i", 0.4518, 0, 0.7104], ["Rh", "2a", 0, 0, 0], ["Ru", "4i", 0.3326, 0, 1.0002], ["O", "4e", 0.25, 0.25, 0], ["O", "4i", 0.0541, 0, 0.3272], ["O", "4i", 0.2789, 0, 0.6783], ["O", "4i", 0.3869, 0, 0.3215], ["O", "8j", 0.0857, 0.2531, 0.0029]], "relaxed_in": "r²SCAN", "starting_structure": "a guess, made by putting other elements into another crystal's structure, and relaxing or resizing it with learned potentials"}, "ground_state": {"method": "r²SCAN", "program": "dft", "energy_above_hull_meV_per_atom": 0, "magnetic_order": "antiferromagnetic"}, "notes_on_the_results": {"notes": ["It isn't an altermagnet, since a translation takes one spin's atoms to the other's, which makes the two spins' bands the same at every k-point. None of the orders that were searched is one.", "The remaining notes are on the crystal's structure and ground state.", "In its magnetic order, a distortion strains the crystal by up to 0.8% and shifts atoms by up to 0.04 Å, which is averaged out in the structure that is given.", "The ground state leaves out spin–orbit coupling, which is strong on Ru, and can change or remove the moments, and with them the order and any gap."]}}